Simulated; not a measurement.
{"series": "Adsorption of HCl on rutile TiO₂(110)", "what_changes": "how the surface is ended", "about": "These values are gathered from the members' own records, and the series may have further members that aren't given here. A pair of members is compared in the methods that have both. The methods disagree on it if two put it in opposite orders, each by more than any stated margin, and it's otherwise too close to tell if one is within that margin. Signs are counted likewise. A percentage is null where the mean size is within the margin. Agreement between methods doesn't show that they're right.", "quantities": [{"quantity": "adsorption energy, in eV", "methods_and_checks": ["Plane-wave PAW DFT, with one adsorbate in a periodic slab's cell. A learned potential proposed the poses, r²SCAN+rVV10 relaxed the best, and the other functionals took its lowest structure, which they relaxed again on metals and left as it was elsewhere, so another form may be lower in them. Each value is for the lowest structure found in which the adsorbate stays whole, counted from the clean slab and the free adsorbate, and is negative for binding. A member that reacted in every start, or in effect in its lowest structure, is missing. Reactions weren't searched for and no barrier was calculated, so a member with no remark on a lower product may be only metastable too. Members can also differ in their cell, as each one's coverage shows, and unlike surfaces in their slab's thickness and in how fully they're ended."], "members": [{"member": "chlorinated rutile TiO₂(110), with 2.6 terminal Cl and 2.6 bridging Cl per nm²", "note": "0.9 per nm²; Cl bonded to the surface's Ti at 2.61 Å, hydrogen-bonded; its class is unchecked against measurements", "r²SCAN+rVV10": -0.68, "rev-vdW-DF2": -0.56, "RPBE-D3": -0.42, "HSE06-D3": -0.69, "ωB97M-V": -0.56}, {"member": "fluorinated rutile TiO₂(110), with 5.2 terminal F and 5.2 bridging F per nm²", "note": "0.9 per nm²; hydrogen-bonded; counted from a metastable form of the clean slab; its class is unchecked against measurements", "r²SCAN+rVV10": -0.22, "rev-vdW-DF2": -0.17, "RPBE-D3": -0.2, "HSE06-D3": -0.25, "ωB97M-V": -0.21}], "agreement": {"margin": 0.05, "all methods": {"on_each_member's_sign": {"agree": 2, "disagree": 0}, "on_each_pair's_order": {"agree": 1, "disagree": 0}}, "rev-vdW-DF2 against r²SCAN+rVV10": {"on_each_member's_sign": {"agree": 2, "disagree": 0}, "on_each_pair's_order": {"agree": 1, "disagree": 0}, "mean_difference": 0.085, "mean_absolute_difference_as_percent_of_the_mean_size": 18.9, "mean_absolute_difference_in_changes_between_members_as_percent_of_their_mean_size": 15.2}, "RPBE-D3 against r²SCAN+rVV10": {"on_each_member's_sign": {"agree": 2, "disagree": 0}, "on_each_pair's_order": {"agree": 1, "disagree": 0}, "mean_difference": 0.14, "mean_absolute_difference_as_percent_of_the_mean_size": 31.1, "mean_absolute_difference_in_changes_between_members_as_percent_of_their_mean_size": 52.2}, "HSE06-D3 against r²SCAN+rVV10": {"on_each_member's_sign": {"agree": 2, "disagree": 0}, "on_each_pair's_order": {"agree": 1, "disagree": 0}, "mean_difference": -0.02, "mean_absolute_difference_as_percent_of_the_mean_size": 4.4, "mean_absolute_difference_in_changes_between_members_as_percent_of_their_mean_size": 4.3}, "ωB97M-V against r²SCAN+rVV10": {"on_each_member's_sign": {"agree": 2, "disagree": 0}, "on_each_pair's_order": {"agree": 1, "disagree": 0}, "mean_difference": 0.065, "mean_absolute_difference_as_percent_of_the_mean_size": 14.4, "mean_absolute_difference_in_changes_between_members_as_percent_of_their_mean_size": 23.9}}}]}